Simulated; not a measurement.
{"series": "Selective deposition: Hf(NEtMe)₄ [tetrakis(ethylmethylamido)hafnium] on a layer of SiMe₂(NMe₂)₂ [bis(dimethylamino)dimethylsilane] on each surface", "what_changes": "the surface", "about": "These values are gathered from the members' own records, and the series may have further members that aren't given here. A pair of members is compared in the methods that have both. The methods disagree on it if two put it in opposite orders, each by more than any stated margin, and it's otherwise too close to tell if one is within that margin. Signs are counted likewise. A percentage is null where the mean size is within the margin. Agreement between methods doesn't show that they're right.", "quantities": [{"quantity": "the whole precursor's adsorption energy on the full layer, in eV", "methods_and_checks": ["Plane-wave PAW DFT on slabs in the DFT code. Learned potentials proposed the structures, r²SCAN+rVV10 converged them, and any other method is a single point on those. Energies have no zero-point terms. Each member has the fastest of its searched reactions, by transition-state theory at 250 °C and 10 Pa, so the sort can change along the series. A product can fall back until its by-product leaves, or until a further step uses it up, which is assumed to take a second. An H atom that splits off an arriving molecule on a metal is assumed not to return. The layer is one packing in a small periodic cell, on an ideal slab, and a missing molecule repeats in every cell. A real layer has a range of gaps, and boundaries and dirt, and can spread aside to make room. A co-reactant can also change it, as by hydrolysing a silane's remaining ligands. So these numbers don't say whether a real film grows. No barrier in a layer has been checked against a measurement. Forty cases on layers were searched again, from another seed and with twice the effort. In r²SCAN+rVV10, 76 bound states moved by 0.06 eV on average (5% of the binding), and three were lower by 0.2 to 0.9 eV. 126 reactions' tops moved by 0.15 eV (13% of their mean distance from the gas's level): 12 were lower by 0.2 to 1.3 eV, and 14 higher by 0.2 to 1.0. So the fastest rate at 250 °C moved over a hundredfold on 17 of 75 faces. Both searches share their potentials and their rules for sites, and can miss the same path. These are calculated steps on ideal slabs, and no forecast of whether or where a film grows, even where the methods agree. A rule that we built on such steps called 22 of 50 published cases of selective deposition rightly (44%), where always saying “no selectivity” gets 25."], "members": [{"member": "amorphous HfO₂ with 6.7 OH per nm²", "r²SCAN+rVV10": -1.03, "rev-vdW-DF2": -0.85, "optB88-vdW": -1.33, "HSE06-D3(BJ)": -1.14, "ωB97M-V": -1.18}, {"member": "amorphous SiO₂ with 4.1 OH per nm²", "r²SCAN+rVV10": -0.79, "rev-vdW-DF2": -0.73, "optB88-vdW": -1.13, "HSE06-D3(BJ)": -0.86, "ωB97M-V": -0.89}, {"member": "bare Ru(0001)", "r²SCAN+rVV10": -0.83, "rev-vdW-DF2": -0.68, "optB88-vdW": -1.06}, {"member": "bare W(110)", "r²SCAN+rVV10": -0.85, "rev-vdW-DF2": -0.73, "optB88-vdW": -1.07}], "agreement": {"margin": 0.1, "all methods": {"on_each_member's_sign": {"agree": 4, "disagree": 0}, "on_each_pair's_order": {"agree": 3, "disagree": 0, "too_close_to_tell": 3}}, "rev-vdW-DF2 against r²SCAN+rVV10": {"on_each_member's_sign": {"agree": 4, "disagree": 0}, "on_each_pair's_order": {"agree": 3, "disagree": 0, "too_close_to_tell": 3}, "mean_difference": 0.128, "mean_absolute_difference_as_percent_of_the_mean_size": 14.6, "mean_absolute_difference_in_changes_between_members_as_percent_of_their_mean_size": 52.7}, "optB88-vdW against r²SCAN+rVV10": {"on_each_member's_sign": {"agree": 4, "disagree": 0}, "on_each_pair's_order": {"agree": 3, "disagree": 0, "too_close_to_tell": 3}, "mean_difference": -0.273, "mean_absolute_difference_as_percent_of_the_mean_size": 31.1, "mean_absolute_difference_in_changes_between_members_as_percent_of_their_mean_size": 58.1}, "HSE06-D3(BJ) against r²SCAN+rVV10": {"on_each_member's_sign": {"agree": 2, "disagree": 0}, "on_each_pair's_order": {"agree": 1, "disagree": 0}, "mean_difference": -0.09, "mean_absolute_difference_as_percent_of_the_mean_size": 9.9, "mean_absolute_difference_in_changes_between_members_as_percent_of_their_mean_size": 16.7}, "ωB97M-V against r²SCAN+rVV10": {"on_each_member's_sign": {"agree": 2, "disagree": 0}, "on_each_pair's_order": {"agree": 1, "disagree": 0}, "mean_difference": -0.125, "mean_absolute_difference_as_percent_of_the_mean_size": 13.7, "mean_absolute_difference_in_changes_between_members_as_percent_of_their_mean_size": 20.8}}}, {"quantity": "the energy of the fastest reaction's top on the full layer, from the reactants, in eV", "methods_and_checks": ["Plane-wave PAW DFT on slabs in the DFT code. Learned potentials proposed the structures, r²SCAN+rVV10 converged them, and any other method is a single point on those. Energies have no zero-point terms. Each member has the fastest of its searched reactions, by transition-state theory at 250 °C and 10 Pa, so the sort can change along the series. A product can fall back until its by-product leaves, or until a further step uses it up, which is assumed to take a second. An H atom that splits off an arriving molecule on a metal is assumed not to return. The layer is one packing in a small periodic cell, on an ideal slab, and a missing molecule repeats in every cell. A real layer has a range of gaps, and boundaries and dirt, and can spread aside to make room. A co-reactant can also change it, as by hydrolysing a silane's remaining ligands. So these numbers don't say whether a real film grows. No barrier in a layer has been checked against a measurement. Forty cases on layers were searched again, from another seed and with twice the effort. In r²SCAN+rVV10, 76 bound states moved by 0.06 eV on average (5% of the binding), and three were lower by 0.2 to 0.9 eV. 126 reactions' tops moved by 0.15 eV (13% of their mean distance from the gas's level): 12 were lower by 0.2 to 1.3 eV, and 14 higher by 0.2 to 1.0. So the fastest rate at 250 °C moved over a hundredfold on 17 of 75 faces. Both searches share their potentials and their rules for sites, and can miss the same path. These are calculated steps on ideal slabs, and no forecast of whether or where a film grows, even where the methods agree. A rule that we built on such steps called 22 of 50 published cases of selective deposition rightly (44%), where always saying “no selectivity” gets 25."], "members": [{"member": "amorphous HfO₂ with 6.7 OH per nm²", "note": "Hf(NEtMe)₄ → HfC₁₂H₃₂N₄(H)*, with what it took from the face in brackets. Its product has a HfC₁₂H₃₃N₄ with no bond to the face or the layer. Whether that would stay wasn't calculated.", "r²SCAN+rVV10": -0.48, "rev-vdW-DF2": -0.22, "optB88-vdW": -0.78, "HSE06-D3(BJ)": -0.55, "ωB97M-V": -0.64}, {"member": "amorphous SiO₂ with 4.1 OH per nm²", "note": "O–H* + Hf(NEtMe)₄ → O–Hf(NEtMe)₃* + HNEtMe. Its top is a constrained structure, and no saddle.", "r²SCAN+rVV10": 0.04, "rev-vdW-DF2": 0.23, "optB88-vdW": -0.38, "HSE06-D3(BJ)": 0.06, "ωB97M-V": -0.2}, {"member": "bare Ru(0001)", "note": "Hf(NEtMe)₄ → C₁₂H₃₁HfN₄* + H*, by C–H scission. Somewhere on its path inhibitors have moved across the face, with no barrier calculated for that.", "r²SCAN+rVV10": 0.42, "rev-vdW-DF2": 0.69, "optB88-vdW": 0.35}, {"member": "bare W(110)", "note": "Hf(NEtMe)₄ → C₁₂H₃₁HfN₄* + H*, by C–H scission. Its product has a HfC₁₂H₃₁N₄ with no bond to the face or the layer. Whether that would stay wasn't calculated.", "r²SCAN+rVV10": 0.84, "rev-vdW-DF2": 1.02, "optB88-vdW": 0.78}], "agreement": {"margin": 0.1, "all methods": {"on_each_member's_sign": {"agree": 3, "disagree": 1}, "on_each_pair's_order": {"agree": 6, "disagree": 0}}, "rev-vdW-DF2 against r²SCAN+rVV10": {"on_each_member's_sign": {"agree": 3, "disagree": 0, "too_close_to_tell": 1}, "on_each_pair's_order": {"agree": 6, "disagree": 0}, "mean_difference": 0.225, "mean_absolute_difference_as_percent_of_the_mean_size": 50.6, "mean_absolute_difference_in_changes_between_members_as_percent_of_their_mean_size": 7.8}, "optB88-vdW against r²SCAN+rVV10": {"on_each_member's_sign": {"agree": 3, "disagree": 0, "too_close_to_tell": 1}, "on_each_pair's_order": {"agree": 6, "disagree": 0}, "mean_difference": -0.212, "mean_absolute_difference_as_percent_of_the_mean_size": 47.8, "mean_absolute_difference_in_changes_between_members_as_percent_of_their_mean_size": 30.2}, "HSE06-D3(BJ) against r²SCAN+rVV10": {"on_each_member's_sign": {"agree": 1, "disagree": 0, "too_close_to_tell": 1}, "on_each_pair's_order": {"agree": 1, "disagree": 0}, "mean_difference": -0.025, "mean_absolute_difference_as_percent_of_the_mean_size": 17.3, "mean_absolute_difference_in_changes_between_members_as_percent_of_their_mean_size": 17.3}, "ωB97M-V against r²SCAN+rVV10": {"on_each_member's_sign": {"agree": 1, "disagree": 0, "too_close_to_tell": 1}, "on_each_pair's_order": {"agree": 1, "disagree": 0}, "mean_difference": -0.2, "mean_absolute_difference_as_percent_of_the_mean_size": 76.9, "mean_absolute_difference_in_changes_between_members_as_percent_of_their_mean_size": 15.4}}}, {"quantity": "the whole precursor's adsorption energy on the layer with one molecule missing, in eV", "methods_and_checks": ["Plane-wave PAW DFT on slabs in the DFT code. Learned potentials proposed the structures, r²SCAN+rVV10 converged them, and any other method is a single point on those. Energies have no zero-point terms. Each member has the fastest of its searched reactions, by transition-state theory at 250 °C and 10 Pa, so the sort can change along the series. A product can fall back until its by-product leaves, or until a further step uses it up, which is assumed to take a second. An H atom that splits off an arriving molecule on a metal is assumed not to return. The layer is one packing in a small periodic cell, on an ideal slab, and a missing molecule repeats in every cell. A real layer has a range of gaps, and boundaries and dirt, and can spread aside to make room. A co-reactant can also change it, as by hydrolysing a silane's remaining ligands. So these numbers don't say whether a real film grows. No barrier in a layer has been checked against a measurement. Forty cases on layers were searched again, from another seed and with twice the effort. In r²SCAN+rVV10, 76 bound states moved by 0.06 eV on average (5% of the binding), and three were lower by 0.2 to 0.9 eV. 126 reactions' tops moved by 0.15 eV (13% of their mean distance from the gas's level): 12 were lower by 0.2 to 1.3 eV, and 14 higher by 0.2 to 1.0. So the fastest rate at 250 °C moved over a hundredfold on 17 of 75 faces. Both searches share their potentials and their rules for sites, and can miss the same path. These are calculated steps on ideal slabs, and no forecast of whether or where a film grows, even where the methods agree. A rule that we built on such steps called 22 of 50 published cases of selective deposition rightly (44%), where always saying “no selectivity” gets 25."], "members": [{"member": "amorphous HfO₂ with 6.7 OH per nm²", "r²SCAN+rVV10": -1.51, "rev-vdW-DF2": -1.26, "optB88-vdW": -1.85, "HSE06-D3(BJ)": -1.75, "ωB97M-V": -1.63}, {"member": "amorphous SiO₂ with 4.1 OH per nm²", "r²SCAN+rVV10": -0.89, "rev-vdW-DF2": -0.85, "optB88-vdW": -1.29, "HSE06-D3(BJ)": -1.01, "ωB97M-V": -1.0}, {"member": "bare Ru(0001)", "r²SCAN+rVV10": -1.43, "rev-vdW-DF2": -1.18, "optB88-vdW": -1.58}, {"member": "bare W(110)", "r²SCAN+rVV10": -2.28, "rev-vdW-DF2": -1.73, "optB88-vdW": -1.85}], "agreement": {"margin": 0.1, "all methods": {"on_each_member's_sign": {"agree": 4, "disagree": 0}, "on_each_pair's_order": {"agree": 4, "disagree": 0, "too_close_to_tell": 2}}, "rev-vdW-DF2 against r²SCAN+rVV10": {"on_each_member's_sign": {"agree": 4, "disagree": 0}, "on_each_pair's_order": {"agree": 5, "disagree": 0, "too_close_to_tell": 1}, "mean_difference": 0.272, "mean_absolute_difference_as_percent_of_the_mean_size": 17.8, "mean_absolute_difference_in_changes_between_members_as_percent_of_their_mean_size": 36.0}, "optB88-vdW against r²SCAN+rVV10": {"on_each_member's_sign": {"agree": 4, "disagree": 0}, "on_each_pair's_order": {"agree": 4, "disagree": 0, "too_close_to_tell": 2}, "mean_difference": -0.115, "mean_absolute_difference_as_percent_of_the_mean_size": 21.6, "mean_absolute_difference_in_changes_between_members_as_percent_of_their_mean_size": 63.1}, "HSE06-D3(BJ) against r²SCAN+rVV10": {"on_each_member's_sign": {"agree": 2, "disagree": 0}, "on_each_pair's_order": {"agree": 1, "disagree": 0}, "mean_difference": -0.18, "mean_absolute_difference_as_percent_of_the_mean_size": 15.0, "mean_absolute_difference_in_changes_between_members_as_percent_of_their_mean_size": 19.4}, "ωB97M-V against r²SCAN+rVV10": {"on_each_member's_sign": {"agree": 2, "disagree": 0}, "on_each_pair's_order": {"agree": 1, "disagree": 0}, "mean_difference": -0.115, "mean_absolute_difference_as_percent_of_the_mean_size": 9.6, "mean_absolute_difference_in_changes_between_members_as_percent_of_their_mean_size": 1.6}}}, {"quantity": "the energy of the fastest reaction's top on the layer with one molecule missing, from the reactants, in eV", "methods_and_checks": ["Plane-wave PAW DFT on slabs in the DFT code. Learned potentials proposed the structures, r²SCAN+rVV10 converged them, and any other method is a single point on those. Energies have no zero-point terms. Each member has the fastest of its searched reactions, by transition-state theory at 250 °C and 10 Pa, so the sort can change along the series. A product can fall back until its by-product leaves, or until a further step uses it up, which is assumed to take a second. An H atom that splits off an arriving molecule on a metal is assumed not to return. The layer is one packing in a small periodic cell, on an ideal slab, and a missing molecule repeats in every cell. A real layer has a range of gaps, and boundaries and dirt, and can spread aside to make room. A co-reactant can also change it, as by hydrolysing a silane's remaining ligands. So these numbers don't say whether a real film grows. No barrier in a layer has been checked against a measurement. Forty cases on layers were searched again, from another seed and with twice the effort. In r²SCAN+rVV10, 76 bound states moved by 0.06 eV on average (5% of the binding), and three were lower by 0.2 to 0.9 eV. 126 reactions' tops moved by 0.15 eV (13% of their mean distance from the gas's level): 12 were lower by 0.2 to 1.3 eV, and 14 higher by 0.2 to 1.0. So the fastest rate at 250 °C moved over a hundredfold on 17 of 75 faces. Both searches share their potentials and their rules for sites, and can miss the same path. These are calculated steps on ideal slabs, and no forecast of whether or where a film grows, even where the methods agree. A rule that we built on such steps called 22 of 50 published cases of selective deposition rightly (44%), where always saying “no selectivity” gets 25."], "members": [{"member": "amorphous HfO₂ with 6.7 OH per nm²", "note": "O–H* + Hf(NEtMe)₄ → O–Hf(NEtMe)₃* + HNEtMe, where the product has changes beyond this equation (1 more N–H bond formed with the surface's H). Somewhere on its path other bonds changed too, or an inhibitor was pushed up.", "r²SCAN+rVV10": -1.47, "rev-vdW-DF2": -1.06, "optB88-vdW": -1.69, "HSE06-D3(BJ)": -1.62, "ωB97M-V": -1.56}, {"member": "amorphous SiO₂ with 4.1 OH per nm²", "note": "O–H* + Hf(NEtMe)₄ → O–Hf(NEtMe)₃* + HNEtMe.", "r²SCAN+rVV10": -0.64, "rev-vdW-DF2": -0.47, "optB88-vdW": -1.03, "HSE06-D3(BJ)": -0.71, "ωB97M-V": -0.74}, {"member": "bare Ru(0001)", "note": "Hf(NEtMe)₄ → C₁₂H₃₁HfN₄* + H*, by C–H scission.", "r²SCAN+rVV10": -0.57, "rev-vdW-DF2": -0.32, "optB88-vdW": -0.62}, {"member": "bare W(110)", "note": "Hf(NEtMe)₄ → C₁₂H₃₁HfN₄* + H*, by C–H scission.", "r²SCAN+rVV10": -1.86, "rev-vdW-DF2": -1.35, "optB88-vdW": -1.42}], "agreement": {"margin": 0.1, "all methods": {"on_each_member's_sign": {"agree": 4, "disagree": 0}, "on_each_pair's_order": {"agree": 4, "disagree": 1, "too_close_to_tell": 1}}, "rev-vdW-DF2 against r²SCAN+rVV10": {"on_each_member's_sign": {"agree": 4, "disagree": 0}, "on_each_pair's_order": {"agree": 5, "disagree": 0, "too_close_to_tell": 1}, "mean_difference": 0.335, "mean_absolute_difference_as_percent_of_the_mean_size": 29.5, "mean_absolute_difference_in_changes_between_members_as_percent_of_their_mean_size": 25.1}, "optB88-vdW against r²SCAN+rVV10": {"on_each_member's_sign": {"agree": 4, "disagree": 0}, "on_each_pair's_order": {"agree": 4, "disagree": 1, "too_close_to_tell": 1}, "mean_difference": -0.055, "mean_absolute_difference_as_percent_of_the_mean_size": 24.2, "mean_absolute_difference_in_changes_between_members_as_percent_of_their_mean_size": 56.6}, "HSE06-D3(BJ) against r²SCAN+rVV10": {"on_each_member's_sign": {"agree": 2, "disagree": 0}, "on_each_pair's_order": {"agree": 1, "disagree": 0}, "mean_difference": -0.11, "mean_absolute_difference_as_percent_of_the_mean_size": 10.4, "mean_absolute_difference_in_changes_between_members_as_percent_of_their_mean_size": 9.6}, "ωB97M-V against r²SCAN+rVV10": {"on_each_member's_sign": {"agree": 2, "disagree": 0}, "on_each_pair's_order": {"agree": 1, "disagree": 0}, "mean_difference": -0.095, "mean_absolute_difference_as_percent_of_the_mean_size": 9.0, "mean_absolute_difference_in_changes_between_members_as_percent_of_their_mean_size": 1.2}}}]}